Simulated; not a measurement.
{"property": "how strain changes a point defect's energies", "host": "crystalline InGaZnO4 with Ga and Zn ordered", "formula": "InGaZnO4", "defect": "N on a site of O paired with an interstitial F", "symbol": "N_O–F_i", "method": "Plane-wave PAW DFT, in a supercell of 168 sites with one k-point away from Γ, Gaussian smearing of 0.01 eV and no symmetry, at 0 K and without vibrations, dispersion or spin–orbit coupling. Each charge starts from its own lowest site, structure and spin, which a search of many sites, rebonded shapes and random moves had found in r²SCAN and HSE06, without strain and with an older build. HSE06 relaxed the atoms to 0.005 eV/Å without strain, and to 0.01 at each strain of the series. DD-r²SCAN and r²SCAN each moved the atoms again, without strain. Each method has its own lattice and elastic constants, and its cutoff's middle is 510 eV in HSE06, 570 eV in DD-r²SCAN and 570 eV in r²SCAN. DD-r²SCAN is a dielectric-dependent global hybrid on r²SCAN, whose 24.7% of exact exchange is the inverse of r²SCAN's optical permittivity. Each relaxed cell was searched for lower electronic states, with an open shell's net spin held. A strained one starts from the unstrained structure and magnetic order, so another form may come lower under strain. Dipoles come from the stress less the perfect supercell's, averaged over the defect's own symmetry. Charged formation energies have Kumagai and Oba's correction, with r²SCAN's static permittivity and its slope in the strain. Their dipoles take the band edge's own slope, in place of the program's estimated offset.", "known_error": "Against measurements, and as a share of their mean size, HSE06 missed the volumes of 12 dopants in Si, Ge, GaAs and diamond by 20% on average, the pressure shifts of 16 levels in Si, Ge, GaAs and InP by 19%, and the traceless dipoles of 6 defects in Si and diamond by 26%, with every clear sign right. Most of those levels' shifts are largely the band's own. No other host was checked, and so no oxide or nitride.", "definitions": "Strain and stress are positive in tension. The conventional cell's a lies along x and its b in the plane of x and y, and tensors are listed as xx, yy, zz, yz, xz and xy. The elastic dipole is minus the formation energy's slope in the strain, with the atoms' chemical potentials fixed. The relaxation volume is that energy's slope in the pressure, where 1 Å³ is 6.24 meV/GPa. It's the crystal's change of volume at a fixed number of sites. An atom's listed neighbours are only its nearest, and may leave out bonds that are over about a tenth longer. A charged defect's values depend on where its electrons go, and have the Fermi level tied to the valence band's top unless they name the conduction band. Where a strain splits either edge, dipoles and slopes take its mean, while the series takes the highest valence state and the lowest conduction one. Under biaxial strain the crystal is a film on the named plane with a free face, and under uniaxial stress a bar along the named direction with free sides, both by linear elasticity. The values hold only for the printed form and its copies under the host's symmetry. Any form on an unlike site or along an unlike bond wasn't strained, though it can lie close in energy and have slopes of the other sign.", "notes": ["At the charge -1: In the search this pair lay above its separated parts at every Fermi level, so it isn't bound, and would last only while they can't move.", "At the charge -2: In the search this pair lay above its separated parts at every Fermi level, so it isn't bound, and would last only while they can't move.", "By the search it can also take the charge 0, +1 and +2, at which it wasn't strained.", "All the methods share a supercell and k-point that needn't have the host's symmetry. Where an unpaired electron has nearly equal orbitals to choose from, that can pick one or turn the dipole."], "host_crystal": {"space_group": "P2/m", "a_b_c_Å": {"HSE06": [5.751, 3.292, 8.862], "DD-r²SCAN": [5.718, 3.272, 8.774], "r²SCAN": [5.758, 3.296, 8.828]}, "β_in_HSE06_degrees": 103.1, "volume_per_atom_Å3": {"HSE06": 11.67, "DD-r²SCAN": 11.42, "r²SCAN": 11.65}, "bulk_modulus_GPa": {"HSE06": 171, "DD-r²SCAN": 189, "r²SCAN": 176}, "elastic_constants_in_HSE06_GPa": {"C11": 278, "C12": 146, "C13": 133, "C15": 8, "C22": 283, "C23": 132, "C25": -10, "C33": 206, "C35": 2, "C44": 73, "C46": -11, "C55": 71, "C66": 66}, "band_gap_eV": {"HSE06": 3.03, "DD-r²SCAN": 4.2, "r²SCAN": 1.79}, "gap_under_pressure_meV_per_GPa": {"HSE06": 23.1, "DD-r²SCAN": 23.0, "r²SCAN": 19.7}, "dipole_to_add_per_unit_charge_for_the_conduction_band_in_HSE06_eV": [6.1, 8.3, 1.0, 0.0, 0.0, 0.0]}, "states": [{"charge": -1, "net_spin_μB": 1, "structure_in_HSE06": {"point_group_within_0.04_Å": "1", "in_words": "One F lies between the sites, with 1 Ga at 1.96 Å, 2 Zn at 2.01 Å and 2 O at 2.35 Å. One N has 2 Ga at 1.91 to 1.93 Å and 1 Zn at 1.99 Å, and lies on a site of O, which in the perfect crystal has 4 neighbours at a mean 2.04 Å. The largest moments, in μB, are 0.74 on N.", "nearest_atoms_Å": ["N 0.54 0.83 -1.55", "F -0.54 -0.83 1.57", "Ga 1.47 2.50 -1.69", "Ga 1.50 -0.83 -1.65", "Ga -2.36 -0.82 0.84", "Zn -1.45 0.88 -1.68", "Zn 0.41 0.83 0.95", "Zn 0.43 -2.45 0.87", "O -1.64 -2.61 0.48", "O -1.63 0.97 0.53"]}, "Bader_charges_and_volumes_in_HSE06": "F -0.81 e and 9.3 Å³; N -1.21 e and 14.0 Å³; the perfect host's Ga +1.99 e and 8.0 Å³; the perfect host's In +1.98 e and 11.6 Å³; the perfect host's O -1.33 e and 13.1 Å³; the perfect host's Zn +1.35 e and 9.8 Å³", "elastic_dipole_eV": {"HSE06": [10.8, 15.3, 5.8, -0.1, -0.6, 0.1], "DD-r²SCAN": [11.2, 15.8, 5.8, -0.2, -0.6, 0.1], "r²SCAN": [10.0, 14.2, 4.2, 0.0, -0.3, 0.1]}, "relaxation_volume_Å3": {"HSE06": 8.7, "DD-r²SCAN": 8.2, "r²SCAN": 7.6}, "relaxation_volume_with_the_Fermi_level_at_the_conduction_band_Å3": {"HSE06": 5.0, "DD-r²SCAN": 4.6, "r²SCAN": 4.5}, "slopes_of_the_formation_energy": {"meV_per_%_of_biaxial_strain": {"(0 0 1)": {"HSE06": -186, "DD-r²SCAN": -198, "r²SCAN": -190}}, "meV_per_%_of_strain_under_uniaxial_stress": {"[1 0 0]": {"HSE06": -36, "DD-r²SCAN": -34, "r²SCAN": -35}}}}, {"charge": -2, "net_spin_μB": 0, "structure_in_HSE06": {"point_group_within_0.1_Å": "m", "in_words": "One N has 2 Ga at 1.88 to 1.96 Å and 2 Zn at 1.94 Å, and lies 0.16 Å from a site of O, which in the perfect crystal has 4 neighbours at a mean 2.00 Å. One F lies between the sites, with 1 Ga at 1.96 Å and 2 Zn at 2.03 Å. The host's other largest moves are O by 0.55 Å and In by 0.32 Å.", "nearest_atoms_Å": ["N 1.82 0.00 0.61", "F -1.82 0.00 -0.61", "Ga 0.04 0.00 0.01", "Zn 2.85 1.57 0.10", "Zn 2.85 -1.56 0.10", "Ga 1.90 0.00 2.56", "Zn -2.79 -1.63 0.12", "Zn -2.77 1.63 0.12", "O 0.06 0.00 2.90", "In 0.04 0.00 5.42"]}, "Bader_charges_and_volumes_in_HSE06": "N -1.62 e and 13.9 Å³; F -0.81 e and 9.4 Å³", "elastic_dipole_eV": {"HSE06": [11.9, 16.8, 4.1, 0.0, 0.6, 0.0], "DD-r²SCAN": [12.1, 17.0, 3.8, 0.0, 0.9, 0.0], "r²SCAN": [10.5, 15.1, 2.5, 0.0, 1.2, 0.0]}, "relaxation_volume_Å3": {"HSE06": 8.4, "DD-r²SCAN": 7.9, "r²SCAN": 7.3}, "relaxation_volume_with_the_Fermi_level_at_the_conduction_band_Å3": {"HSE06": 1.0, "DD-r²SCAN": 0.5, "r²SCAN": 0.9}, "slopes_of_the_formation_energy": {"meV_per_%_of_biaxial_strain": {"(0 0 1)": {"HSE06": -236, "DD-r²SCAN": -246, "r²SCAN": -225}}, "meV_per_%_of_strain_under_uniaxial_stress": {"[1 0 0]": {"HSE06": -48, "DD-r²SCAN": -46, "r²SCAN": -41}}}}], "levels": [{"transition": "(-1/-2)", "notes": ["These charges' lowest forms are different centres, on unlike sites. So this level and its shifts hold only if the defect can move from one to the other."], "above_the_valence_band_eV": {"HSE06": 2.54, "DD-r²SCAN": 3.25, "r²SCAN": 1.67}, "growth_of_its_distance_from_the_valence_band_meV_per_GPa": {"HSE06": -2, "DD-r²SCAN": -2, "r²SCAN": -2}, "growth_of_its_distance_from_the_conduction_band_meV_per_GPa": {"HSE06": 25, "DD-r²SCAN": 25, "r²SCAN": 22}}], "agreement_of_the_methods": "Each of the defect's volumes and slopes has 3 methods. Of the 9 that aren't close to zero, they agree on every sign, and their range is a median 12% of the largest size.", "series_in_HSE06": {"hydrostatic_pressure": {"volume_change_%": [-1.5, 0.0, 1.5], "pressure_GPa": [2.68, 0.0, -2.45], "band_gap_eV": [3.092, 3.032, 2.974], "charge_-1": {"change_in_formation_energy_meV": [137, 0, -140], "mean_distance_from_F_to_its_1_nearest_Ga_Å": [1.964, 1.961, 1.958], "mean_distance_from_N_to_its_2_nearest_Ga_Å": [1.911, 1.919, 1.927]}, "charge_-2": {"change_in_formation_energy_meV": [130, 0, -135], "mean_distance_from_N_to_its_2_nearest_Ga_Å": [1.908, 1.917, 1.926], "mean_distance_from_F_to_its_1_nearest_Ga_Å": [1.958, 1.956, 1.954]}, "(-1/-2)_between_different_centres_above_the_valence_band_eV": [2.53, 2.537, 2.542]}, "biaxial_strain_on_(0 0 1)": {"strain_%": [-2.0, -1.0, 0.0, 1.0, 2.0], "stress_GPa": [-5.47, -2.64, 0.0, 2.47, 4.77], "volume_change_per_unit_strain": 0.71, "band_gap_eV": [3.303, 3.166, 3.032, 2.904, 2.783], "rise_of_the_valence_top_beyond_its_mean_slope_meV": [0, 0, 0, -1, -5], "charge_-1": {"change_in_formation_energy_meV": [372, 187, 0, -186, -370], "mean_distance_from_F_to_its_1_nearest_Ga_Å": [1.966, 1.965, 1.961, 1.954, 1.945], "mean_distance_from_N_to_its_2_nearest_Ga_Å": [1.894, 1.906, 1.919, 1.932, 1.945]}, "charge_-2": {"change_in_formation_energy_meV": [461, 236, 0, -243, -488], "mean_distance_from_N_to_its_2_nearest_Ga_Å": [1.909, 1.915, 1.917, 1.917, 1.915], "mean_distance_from_F_to_its_1_nearest_Ga_Å": [1.95, 1.953, 1.956, 1.958, 1.96]}, "(-1/-2)_between_different_centres_above_the_valence_band_eV": [2.626, 2.587, 2.537, 2.48, 2.418]}, "uniaxial_stress_along_[1 0 0]": {"strain_%": [-1.0, 0.0, 1.0], "stress_GPa": [-1.73, 0.0, 1.7], "volume_change_per_unit_strain": 0.24, "band_gap_eV": [3.063, 3.032, 3.002], "charge_-1": {"change_in_formation_energy_meV": [38, 0, -34], "mean_distance_from_F_to_its_1_nearest_Ga_Å": [1.955, 1.961, 1.968], "mean_distance_from_N_to_its_2_nearest_Ga_Å": [1.916, 1.919, 1.922]}, "charge_-2": {"change_in_formation_energy_meV": [51, 0, -51], "mean_distance_from_N_to_its_2_nearest_Ga_Å": [1.916, 1.917, 1.918], "mean_distance_from_F_to_its_1_nearest_Ga_Å": [1.948, 1.956, 1.966]}, "(-1/-2)_between_different_centres_above_the_valence_band_eV": [2.551, 2.537, 2.52]}}, "run_times": ["HSE06 relaxation and search for lower states of the perfect supercell, in the DFT code (168 atoms): 39 s on one H100.", "HSE06 relaxation and search for lower states, in the DFT code, 2 runs (169 atoms): 32 to 34 s each on one H200.", "HSE06 relaxations and searches for lower states under strain of the perfect supercell, in the DFT code, 3 runs (168 atoms): 62 to 110 s each on one H200.", "HSE06 relaxations and searches for lower states under strain, in the DFT code (169 atoms): 227 s on one H100.", "HSE06 relaxations and searches for lower states under strain, in the DFT code (169 atoms): 215 s on one H200.", "DD-r²SCAN relaxation and search for lower states of the perfect supercell, in the DFT code (168 atoms): 48 s on one H200.", "DD-r²SCAN relaxation and search for lower states, in the DFT code, 2 runs (169 atoms): 45 to 52 s each on one H100.", "r²SCAN relaxation and search for lower states of the perfect supercell, in the DFT code (168 atoms): 88 s on 16 vCPUs (AMD EPYC).", "r²SCAN relaxation and search for lower states, in the DFT code, 2 runs (169 atoms): 79 to 147 s each on 16 vCPUs (AMD EPYC)."]}